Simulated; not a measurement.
{"formula": "Ti2PtAs2", "space_group": "P6_3/mmc", "property": "orbital make-up of the electronic states", "method": {"name": "r²SCAN, with Löwdin's projections of the states", "program": "our DFT code", "known_error": "In our tests on 61 crystals, our DFT code and VASP agreed within 0.05 eV on a centre and 1 point on a share nine times in ten, but another choice of orbitals often changes a share by 10 to 60% of itself, and typically moves a centre by 0.1 eV, or by 0.3 for an early metal's d and 0.7 for a metal's p."}, "notes": ["Our DFT code projects the states on free atoms' orbitals, made orthogonal by Löwdin's method, and our own script averages over energy, so counts and shares are approximate.", "A shell's centre is the mean energy of the middle 80% of its filled states, over all its element's atoms, and its marks are the means around their 10% and 90% points. Its count includes its share of the bonds, so a formally empty shell has one too.", "Energies are from the Fermi level, and states are counted down to −12 eV, or −17 for Ti 3d, As 4s and As 4p. A shell may have gaps between its marks, so its centre is a mean and needn't be a level. Weight in a distant band can pull a mark far out, and the centre too.", "Densities of states are of both spins, and are converged to about 5%, except beside narrow peaks and in dips. Those at the Fermi level are averaged over about 0.1 eV, so beside a steep edge they take in its tail.", "The rest of the states lies in shells that aren't named, such as most elements' outer s, or in no orbital, as between the atoms. Most metals' empty p shells aren't projected on, so their neighbours' counts and shares take in part of that weight.", "These states are calculated without spin–orbit coupling, which would split Pt 5d."], "values": {"filled_shells": {"Ti 3d": {"electrons_per_atom": 2.9, "centre_eV": -2.16, "lower_mark_eV": -6.0, "upper_mark_eV": -0.4}, "Pt 5d": {"electrons_per_atom": 8.8, "centre_eV": -4.76, "lower_mark_eV": -7.0, "upper_mark_eV": -2.1}, "As 4s": {"electrons_per_atom": 1.6, "centre_eV": -12.48, "lower_mark_eV": -13.7, "upper_mark_eV": -8.4}, "As 4p": {"electrons_per_atom": 3.8, "centre_eV": -4.52, "lower_mark_eV": -7.4, "upper_mark_eV": -1.7}}, "states_at_the_fermi_level_per_eV_per_atom": 0.34, "mean_states_per_eV_per_atom_in_ranges_from_the_fermi_level": {"−1.5 to 0 eV": 0.54, "−0.3 to 0 eV": 0.33, "0 to 0.3 eV": 0.61, "0 to 1.5 eV": 1.28}, "shares_at_the_fermi_level_percent": {"Ti 3d": 83, "Pt 5d": 6, "As 4p": 5, "As 4s": 2, "the rest": 5}, "states_at_the_fermi_level_per_eV_per_atom_of_its_element": {"Ti 3d": 0.7, "Pt 5d": 0.093, "As 4s": 0.014, "As 4p": 0.038}}, "structure": {"cell": {"a": 4.033, "c": 12.186}, "sites": [["Ti", "4f", "1/3", "2/3", 0.6037], ["Pt", "2b", 0, 0, 0.25], ["As", "2a", 0, 0, 0], ["As", "2c", "1/3", "2/3", 0.25]], "relaxed_in": "r²SCAN", "starting_structure": "a guess, made by putting other elements into a known structure and scaling its cell"}, "ground_state": {"method": "r²SCAN", "program": "our DFT code", "energy_above_hull_meV_per_atom": 271, "magnetic_order": "none"}, "notes_on_the_results": {"notes": ["Within 1.5 eV of the Fermi level the density of states, per eV and atom and averaged over about 0.1 eV, is highest (2.03) at +0.60 eV. It stays above half of that from +0.28 to +1.08 eV. Within 1.5 eV of the Fermi level it is lowest (0.29) at −0.05 eV."]}, "run_times": {"this_property": ["Our DFT code, r²SCAN single point with density of states (10 atoms, 300 k-points, 2,166-point k-mesh for the density of states): 15 s on 16 vCPUs (AMD EPYC)."]}}